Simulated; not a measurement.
{"formula": "Ca4Rh8P7", "space_group": "P2_1/m", "property": "plasma frequency and Fermi velocity", "method": {"name": "r²SCAN", "program": "The DFT code and BoltzTraP2 26.3.1", "known_error": "In our tests on 28 metals, its plasma frequencies missed the measured ones by 13% in the median and were mostly too high, most of all in the magnets Fe and FeSn, at 1.7 and 2.6 times the measured."}, "notes": ["BoltzTraP2 interpolated the bands from 1802 irreducible k-points. The sums over the Fermi surface are at 300 K, without spin–orbit coupling. The plasma frequency is Drude's, unscreened. All electrons are taken to have one mean free path λ, which isn't calculated. Correlations that make electrons heavier are left out."], "values": {"plasma_frequency_eV": 2.29, "rms_fermi_velocity_1e5_m_per_s": 2.71, "resistivity_times_mean_free_path_1e-16_ohm_m2": 27.5, "lowest_plasma_frequency_eV": 1.42, "highest_plasma_frequency_eV": 3.18, "resistivity_times_mean_free_path_along_best_axis_1e-16_ohm_m2": 15.5, "resistivity_times_mean_free_path_along_worst_axis_1e-16_ohm_m2": 61.8}, "structure": {"cell": {"a": 12.522, "b": 3.945, "c": 13.052, "beta": 99.08}, "sites": [["Ca", "2e", 0.0147, 0.25, 0.2084], ["Ca", "2e", 0.6032, 0.25, 0.7092], ["Ca", "2e", 0.7139, 0.25, 0.0638], ["Ca", "2e", 0.7817, 0.25, 0.3941], ["Rh", "2e", 0.0537, 0.25, 0.4525], ["Rh", "2e", 0.1634, 0.25, 0.7741], ["Rh", "2e", 0.2279, 0.25, 0.1045], ["Rh", "2e", 0.4167, 0.25, 0.5009], ["Rh", "2e", 0.4853, 0.25, 0.9252], ["Rh", "2e", 0.5614, 0.25, 0.2247], ["Rh", "2e", 0.8399, 0.25, 0.6404], ["Rh", "2e", 0.9244, 0.25, 0.9711], ["P", "2e", 0.028, 0.25, 0.6277], ["P", "2e", 0.1104, 0.25, 0.9394], ["P", "2e", 0.2393, 0.25, 0.4241], ["P", "2e", 0.3451, 0.25, 0.7829], ["P", "2e", 0.4102, 0.25, 0.0872], ["P", "2e", 0.5534, 0.25, 0.4], ["P", "2e", 0.8119, 0.25, 0.8117]], "relaxed_in": "r²SCAN", "starting_structure": "a guess, made by putting other elements into another crystal's structure, and relaxing or resizing it with learned potentials"}, "ground_state": {"method": "r²SCAN", "program": "dft", "energy_above_hull_meV_per_atom": 0, "magnetic_order": "none"}, "notes_on_the_results": {"notes": ["The plasma frequency is 3.18 eV along b, 1.91 along c and 1.42 normal to the bc plane, with a root mean square of 2.29. On their own k-mesh, these sums have 0.46 states per eV and atom at the Fermi level.", "The resistivity times λ is 15.5 × 10⁻¹⁶ Ω m² along b, 35.2 at 2° from c and 61.8 at 2° from the normal to the bc plane, with a harmonic mean of 27.5."]}, "run_times": {"this_property": ["r²SCAN single point with band energies, 13 runs (38 atoms, 72 k-points): from 65 s (bands at 39 k-points) to 5.2 min (bands at 451 k-points) on 16 vCPUs (Intel Xeon), summing to 48 min.", "BoltzTraP2, band interpolation and Boltzmann transport, 5 runs (38 atoms, 16 bands): from 4 s (39 irreducible k-points) to 16 s (1,802 irreducible k-points) on 4 vCPUs (AMD EPYC), summing to 35 s.", "Together these used 13 vCPU-hours."]}}